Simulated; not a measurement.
{"formula": "ZrPd12Al3", "space_group": "P4/mmm", "property": "orbital make-up of the electronic states", "method": {"name": "r²SCAN, with Löwdin's projections of the states", "program": "our DFT code", "known_error": "In our tests on 61 crystals, our DFT code and VASP agreed within 0.05 eV on a centre and 1 point on a share nine times in ten, but another choice of orbitals often changes a share by 10 to 60% of itself, and typically moves a centre by 0.1 eV, or by 0.3 for an early metal's d and 0.7 for a metal's p."}, "notes": ["Our DFT code projects the states on free atoms' orbitals, made orthogonal by Löwdin's method, and our own script averages over energy, so counts and shares are approximate.", "A shell's centre is the mean energy of the middle 80% of its filled states, over all its element's atoms, and its marks are the means around their 10% and 90% points. Its count includes its share of the bonds, so a formally empty shell has one too.", "Energies are from the Fermi level, and states are counted down to −12 eV, or −17 for Zr 4d and Al 3p. A shell may have gaps between its marks, so its centre is a mean and needn't be a level. Weight in a distant band can pull a mark far out, and the centre too.", "Densities of states are of both spins, and are converged to about 5%, except beside narrow peaks and in dips. Those at the Fermi level are averaged over about 0.1 eV, so beside a steep edge they take in its tail.", "The rest of the states lies in shells that aren't named, such as most elements' outer s, or in no orbital, as between the atoms. Most metals' empty p shells aren't projected on, so their neighbours' counts and shares take in part of that weight."], "values": {"filled_shells": {"Zr 4d": {"electrons_per_atom": 2.8, "centre_eV": -3.05, "lower_mark_eV": -5.1, "upper_mark_eV": -0.6}, "Pd 4d": {"electrons_per_atom": 9.3, "centre_eV": -2.87, "lower_mark_eV": -4.8, "upper_mark_eV": -0.9}, "Al 3p": {"electrons_per_atom": 1.9, "centre_eV": -3.88, "lower_mark_eV": -5.8, "upper_mark_eV": -1.2}}, "states_at_the_fermi_level_per_eV_per_atom": 0.62, "mean_states_per_eV_per_atom_in_ranges_from_the_fermi_level": {"−1.5 to 0 eV": 1.07, "−0.3 to 0 eV": 0.83, "0 to 0.3 eV": 0.37, "0 to 1.5 eV": 0.22}, "shares_at_the_fermi_level_percent": {"Pd 4d": 72, "Zr 4d": 5, "Al 3p": 4, "the rest": 19}, "states_at_the_fermi_level_per_eV_per_atom_of_its_element": {"Zr 4d": 0.5, "Pd 4d": 0.59, "Al 3p": 0.14}}, "structure": {"cell": {"a": 3.928, "c": 15.448}, "sites": [["Zr", "1a", 0, 0, 0], ["Pd", "1c", 0.5, 0.5, 0], ["Pd", "1d", 0.5, 0.5, 0.5], ["Pd", "2h", 0.5, 0.5, 0.2536], ["Pd", "4i", 0, 0.5, 0.1308], ["Pd", "4i", 0, 0.5, 0.3771], ["Al", "1b", 0, 0, 0.5], ["Al", "2g", 0, 0, 0.2577]], "relaxed_in": "r²SCAN", "starting_structure": "a guess, made by putting other elements into a structure that a learned potential had relaxed, and scaling its cell"}, "ground_state": {"method": "r²SCAN", "program": "our DFT code", "energy_above_hull_meV_per_atom": 32, "magnetic_order": "none"}, "notes_on_the_results": {"notes": ["Within 1.5 eV of the Fermi level the density of states, per eV and atom and averaged over about 0.1 eV, is highest (1.71) at the lower end of that range. Within 1.5 eV of the Fermi level it is lowest (0.14) at +0.80 eV."]}, "run_times": {"this_property": ["Our DFT code, r²SCAN single point with density of states (16 atoms, 243 k-points, 1,445-point k-mesh for the density of states): 58 s on 16 vCPUs (Intel Xeon)."]}}